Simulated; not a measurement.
{"property": "energy of slip along a plane", "host": "NbC", "host_structure": "rock-salt", "slip": "slip by 1/2[1 1 0] on (0 0 1)", "series": ["The slip by 1/2[1 1 0] on (0 0 1) in rock-salt crystals", "Slip in rock-salt NbC"], "definition": "It's the generalised stacking-fault energy: the excess over the perfect crystal, for each unit of area, as the crystal above a plane slips on that below. Its highest value is the unstable fault energy, and isn't a dislocation's Peierls barrier. On the straight path the atoms and the cell relax only along the normal. Its second half mirrors its first. No atom relaxes along the vector, and the plane keeps its smallest cell, so a lower route may exist.", "method": "r²SCAN, with plane waves and PAW, in a leaning periodic cell of 20 atoms with no vacuum, and one slip plane in its 22 Å. The learned potential PET-MAD mapped 121 shifts, up to 1.1 Å to either side of the straight path. It found no route over 4% lower, and r²SCAN's top fell by under 2% when it was shaken and freed sideways. The plane waves faded out smoothly about a cutoff of 390 eV, with Gaussian smearing of 0.2 eV, and energies are taken to zero width. It was relaxed on 18×18×4 (generalised) k-points, and its energy is on 26×26×4 (generalised). The DFT code's search for lower electronic states ran on each final structure, and included magnetic ones. PBEsol, RPBE and LDA repeated the highest points as single points on r²SCAN's structures, at 390, 390 and 390 eV. The structures were scaled by 0.993 for PBEsol, 1.005 for RPBE and 0.988 for LDA, which brings the pure host to that functional's own volume. There is no spin–orbit coupling, and no vibration or temperature. Neighbours are listed out to 2.73 Å, or to 1.22 times the nearest one's distance if that is more.", "known_errors": "The energy of slip hasn't been checked against measurements. Cells half as long again moved six curves' tops by 0.3% on average. A search on a wider grid, with about four times the points, found no lower unbroken path for any of 20 curves drawn at random.", "geometry_r2SCAN": {"vector_in_the_printed_cells_ang": [0.0, 3.169, 0.0], "its_length_ang": 3.169, "gap_between_the_atomic_planes_ang": 2.241}, "straight_path": {"highest_energy_mJ_per_m2": {"r2SCAN": 2336, "PBEsol": 2420, "RPBE": 2083, "LDA": 2550}, "agreement": "The methods agree on the sign. They span 467, or 20% of their mean size.", "its_share_of_the_vector": 0.5, "steepest_slope_r2SCAN_GPa": 28.94, "curve_r2SCAN": {"share_of_the_vector": [0.083, 0.167, 0.25, 0.333, 0.417, 0.5], "energy_mJ_per_m2": [271, 941, 1667, 2128, 2293, 2336], "restoring_stress_GPa": [19.53, 28.78, 23.97, 10.57, 3.52, 0.0], "expansion_along_the_normal_ang": [0.01, 0.05, 0.15, 0.36, 0.48, 0.52], "shortest_distance_across_the_plane_ang": ["Nb–C 2.28", "Nb–C 2.39", "Nb–C 2.59", "C–Nb 2.89", "Nb–C 3.11", "C–C 3.16"]}, "at_the_highest_point_r2SCAN": {"on_the_coarser_mesh_mJ_per_m2": 2345, "nearest_inequivalent_atoms": [{"element": "Nb", "height_ang": -1.55, "neighbours_ang": "1 C at 2.109, 4 C at 2.244", "bader_charge_e": 1.77}, {"element": "C", "height_ang": -1.43, "neighbours_ang": "4 Nb at 2.244, 1 Nb at 2.287", "bader_charge_e": -1.71}, {"element": "C", "height_ang": 1.3, "neighbours_ang": "4 Nb at 2.244, 1 Nb at 2.287", "bader_charge_e": -1.71}, {"element": "Nb", "height_ang": 1.43, "neighbours_ang": "1 C at 2.109, 4 C at 2.244", "bader_charge_e": 1.77}, {"element": "C", "height_ang": 3.54, "neighbours_ang": "1 Nb at 2.109, 4 Nb at 2.242, 1 Nb at 2.248", "bader_charge_e": -1.85}, {"element": "Nb", "height_ang": 3.59, "neighbours_ang": "1 C at 2.227, 4 C at 2.242, 1 C at 2.287", "bader_charge_e": 1.79}], "cell_ang": [[3.169, 0.0, 0.0], [0.0, 3.169, 0.0], [0.0, -1.585, 22.926]], "atoms_ang": ["Nb 1.585 1.585 0.894", "C 0.000 0.000 0.912", "Nb 0.000 0.000 3.135", "C 1.585 1.585 3.153", "Nb 1.585 1.585 5.401", "C 0.000 0.000 5.370", "Nb 0.000 0.000 7.597", "C 1.585 1.585 7.649", "Nb 1.585 1.585 9.759", "C 0.000 0.000 9.884", "Nb 0.000 1.585 12.739", "C 1.585 0.000 12.614", "Nb 1.585 0.000 14.901", "C 0.000 1.585 14.849", "Nb 0.000 1.585 17.097", "C 1.585 0.000 17.128", "Nb 1.585 0.000 19.363", "C 0.000 1.585 19.345", "Nb 0.000 1.585 21.605", "C 1.585 0.000 21.587"]}}, "perfect_crystal_r2SCAN": {"space_group": "Fm-3m (225)", "unstrained_cell_to_which_the_indices_refer": {"a_ang": 4.482, "b_ang": 4.482, "c_ang": 4.482, "alpha": 90.0, "beta": 90.0, "gamma": 90.0}, "bulk_modulus_at_fixed_shape_and_sites_GPa": 311, "atoms": [{"element": "Nb", "neighbours_ang": "6 C at 2.241", "bader_charge_e": 1.85}, {"element": "C", "neighbours_ang": "6 Nb at 2.241", "bader_charge_e": -1.85}]}, "run_times": ["r²SCAN relaxation of the perfect crystal, in the DFT code (2 atoms): 14 s on 8 vCPUs (AMD EPYC).", "a search of paths of slip on the learned potential PET-MAD (12 atoms): 27 s on 16 vCPUs (AMD EPYC).", "r²SCAN single points of the perfect crystal, in the DFT code (20 atoms): 173 s on 8 vCPUs (AMD EPYC 9755).", "r²SCAN relaxations and single points along a slip, in the DFT code, 7 runs (20 atoms): 351 to 1,037 s each on 16 vCPUs (AMD EPYC 9755, Intel Xeon 6975P-C, Intel Xeon Platinum 8259CL).", "PBEsol search for the perfect crystal's volume, in the DFT code (2 atoms): 15 s on 8 vCPUs (AMD EPYC 9755).", "PBEsol single points on r²SCAN's structures, in the DFT code (20 atoms): 186 s on 16 vCPUs (AMD EPYC 9755).", "RPBE search for the perfect crystal's volume, in the DFT code (2 atoms): 9 s on 8 vCPUs (AMD EPYC 9755).", "RPBE single points on r²SCAN's structures, in the DFT code (20 atoms): 292 s on 16 vCPUs (Intel Xeon Platinum 8488C).", "LDA search for the perfect crystal's volume, in the DFT code (2 atoms): 8 s on 8 vCPUs (AMD EPYC 9755).", "LDA single points on r²SCAN's structures, in the DFT code (20 atoms): 198 s on 16 vCPUs (AMD EPYC 9755)."]}